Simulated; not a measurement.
{"formula": "YAgP2S6", "space_group": "P-31c", "property": "band gap", "method": {"name": "HSE06, without phonons or spin–orbit coupling, but for the values that name the coupling", "program": "dft", "known_error": "In our tests on 80 compounds of Cu or Ag, HSE06 missed the measured gap by 0.35 eV on average, and was usually too narrow."}, "notes": ["HSE06's band edges were sought on its k-mesh, at points where the ground state's bands lie at or near their edges, and where its own levels pointed to a narrower gap. So a place that symmetry doesn't fix is usually taken from those bands, and is only rough.", "Coordinates of k are in the reciprocal axes of the conventional cell."], "structure": {"cell": {"a": 6.312, "c": 13.005}, "sites": [["Ag", "2c", "1/3", "2/3", 0.25], ["Y", "2a", 0, 0, 0.25], ["P", "4f", "1/3", "2/3", 0.664], ["S", "12i", 0.0289, 0.3555, 0.6193]], "relaxed_in": "r²SCAN+rVV10", "starting_structure": "a guess, made by putting other elements into another crystal's structure, and relaxing or resizing it with learned potentials"}, "values": {"band_gap_eV": 3.13, "gap_type": "indirect", "valence_top_at": "near k = (0.22, 0.22, 0.15)", "conduction_bottom_at": "near k = (0.64, −0.29, 0.11)", "least_direct_gap_eV": 3.21, "least_direct_gap_at": "near k = (0.29, 0.29, 0.06)", "band_gap_with_spin_orbit_eV": 3.12}, "ground_state": {"method": "r²SCAN+rVV10", "program": "dft", "energy_above_hull_meV_per_atom": 3, "band_gap_eV": 2.41, "magnetic_order": "none"}, "notes_on_the_results": {"notes": ["At their nearest, the two edges' k-points lie 0.25 Å⁻¹ apart.", "The gap with spin–orbit coupling is HSE06's, less the 0.01 eV that the coupling takes from the gap in r²SCAN on this structure."]}, "run_times": {"this_property": ["HSE06 single point with band energies (20 atoms, 32 k-points, bands at 3 k-points): 39 s on 16 vCPUs (AMD EPYC).", "r²SCAN single point, 2 runs (20 atoms): 8 s (32 k-points) and 15 s (108 k-points) on 4 vCPUs (AMD EPYC).", "r²SCAN single point with band energies, 2 runs (20 atoms, 32 k-points): 9 s (bands at 32 k-points) and 9 s (bands at 29 k-points) on 16 vCPUs (AMD EPYC).", "r²SCAN single point with band energies (20 atoms, 32 k-points, bands at 11 k-points): 14 s on 4 vCPUs (AMD EPYC).", "r²SCAN+SOC single point with band energies (20 atoms, 32 k-points, with a search for the band edges over many further k-points): 13 s on 16 vCPUs (AMD EPYC).", "Together these used 21 vCPU-minutes.", "Of these, the runs added for a study of the band edges with spin–orbit coupling (methods run: r²SCAN, r²SCAN+SOC) used 11 vCPU-minutes.", "A calculation may also rest on runs that weren't added for it."]}}